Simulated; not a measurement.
{"series": "Core-level shifts of the host's atoms around a guest on a site of C next to P on a site of Si in 4H-SiC", "what_changes": "the guest and the charge, and with them at times the shape or the kind of site", "about": "These values are gathered from the members' own records, and the series may have further members that aren't given here. A pair of members is compared in the methods that have both. The methods disagree on it if two put it in opposite orders, each by more than any stated margin, and it's otherwise too close to tell if one is within that margin. Signs are counted likewise. A percentage is null where the mean size is within the margin. Agreement between methods doesn't show that they're right.", "quantities": [{"quantity": "the C 1s shift of any C that is bonded to H, or else of the defect's own C, or else of the one whose bonds it changes most, or if our count of bonds finds none, of the one within 5.5 Å that has the largest initial-state shift, against its own site in the perfect crystal (or, if it's on none, the mean of the sites), in eV", "methods_and_checks": ["Each is a ΔSCF shift in VASP, with a whole core hole, on r²SCAN's structure in a cell of 160 sites, and is positive for a higher binding energy. A small v is a vacancy. This method missed its lab check: r²SCAN's shifts of hosts' atoms were a mean 56% off those measured for the same bonds at surfaces, at interfaces and in films, mostly too large at charged defects and too small at neutral ones, and its shifts of guests were 89% off. That of Si–H in silicon had the wrong sign, and no metal's line was checked."], "members": [{"member": "B_C–P_Si(0)", "note": "The C is on or near a site of its own, 1.8 Å from the nearest part of the defect, and has 1 P at 1.84 Å and 3 Si at 1.91 to 1.92 Å. The site of C that holds B is of kind 2 of 2, which has 4 Si at 1.89 Å in the perfect crystal. The site of Si that holds P is of kind 1 of 2, which has 4 C at 1.88 to 1.89 Å in the perfect crystal.", "r²SCAN": 0.6, "HSE06": 0.62, "PBEsol": 0.56}, {"member": "Cl_C–P_Si(+2)", "note": "The C is on or near a site of its own, 1.8 Å from the nearest part of the defect, and has 1 P at 1.80 Å and 3 Si at 1.91 to 1.92 Å. The site of C that holds Cl is of kind 2 of 2, which has 4 Si at 1.89 Å in the perfect crystal. The site of Si that holds P is of kind 2 of 2, which has 4 C at 1.89 to 1.90 Å in the perfect crystal.", "r²SCAN": 1.36, "HSE06": 1.36, "PBEsol": 1.33}, {"member": "F_C–P_Si(+2)", "note": "The C is on or near a site of its own, 1.9 Å from the nearest part of the defect, and has 1 P at 1.87 Å and 3 Si at 1.90 to 1.91 Å. The site of C that holds F is of kind 2 of 2, which has 4 Si at 1.89 Å in the perfect crystal. The site of Si that holds P is of kind 2 of 2, which has 4 C at 1.89 to 1.90 Å in the perfect crystal.", "r²SCAN": 1.26, "HSE06": 1.26, "PBEsol": 1.25}, {"member": "F_C–P_Si(0)", "note": "The C is on or near a site of its own, 1.9 Å from the nearest part of the defect, and has 1 P at 1.88 Å and 3 Si at 1.88 to 1.92 Å. The site of Si that holds P is of kind 2 of 2, which has 4 C at 1.89 to 1.90 Å in the perfect crystal. The site of C that holds F is of kind 2 of 2, which has 4 Si at 1.89 Å in the perfect crystal.", "r²SCAN": 0.47, "HSE06": 0.48, "PBEsol": 0.46}, {"member": "N_C–P_Si(0)", "note": "The C is on or near a site of its own, 1.8 Å from the nearest part of the defect, and has 1 P at 1.81 Å and 3 Si at 1.88 to 1.91 Å. The site of C that holds N is of kind 1 of 2, which has 4 Si at 1.88 to 1.90 Å in the perfect crystal. The site of Si that holds P is of kind 1 of 2, which has 4 C at 1.88 to 1.89 Å in the perfect crystal.", "r²SCAN": 0.56, "HSE06": 0.56, "PBEsol": 0.54}, {"member": "O_C–P_Si(+1)", "note": "The C is on or near a site of its own, 1.9 Å from the nearest part of the defect, and has 1 P at 1.85 Å and 3 Si at 1.87 to 1.91 Å. The site of Si that holds P is of kind 1 of 2, which has 4 C at 1.88 to 1.89 Å in the perfect crystal. The site of C that holds O is of kind 1 of 2, which has 4 Si at 1.88 to 1.90 Å in the perfect crystal.", "r²SCAN": 0.75, "HSE06": 0.75, "PBEsol": 0.74}, {"member": "P_C–P_Si(0)", "note": "The C is on or near a site of its own, 1.8 Å from the nearest part of the defect, and has 1 P at 1.81 Å and 3 Si at 1.89 to 1.90 Å. The site of C that holds P is of kind 1 of 2, which has 4 Si at 1.88 to 1.90 Å in the perfect crystal. The site of Si that holds P is of kind 1 of 2, which has 4 C at 1.88 to 1.89 Å in the perfect crystal. Another C's initial-state shift in r²SCAN is the other way, -0.19 eV against this one's +0.50.", "r²SCAN": 0.29, "HSE06": 0.29, "PBEsol": 0.32}], "agreement": {"margin": 0.1, "all methods": {"on_each_member's_sign": {"agree": 7, "disagree": 0}, "on_each_pair's_order": {"agree": 17, "disagree": 0, "too_close_to_tell": 4}}, "HSE06 against r²SCAN": {"on_each_member's_sign": {"agree": 7, "disagree": 0}, "on_each_pair's_order": {"agree": 18, "disagree": 0, "too_close_to_tell": 3}, "mean_difference": 0.00429, "mean_absolute_difference_as_percent_of_the_mean_size": 0.6, "mean_absolute_difference_in_changes_between_members_as_percent_of_their_mean_size": 1.6}, "PBEsol against r²SCAN": {"on_each_member's_sign": {"agree": 7, "disagree": 0}, "on_each_pair's_order": {"agree": 17, "disagree": 0, "too_close_to_tell": 4}, "mean_difference": -0.0129, "mean_absolute_difference_as_percent_of_the_mean_size": 2.8, "mean_absolute_difference_in_changes_between_members_as_percent_of_their_mean_size": 5.2}}}]}